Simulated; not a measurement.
{"formula": "Cu3WTe4", "space_group": "P-43m", "property": "magnetic ground state among collinear orders", "method": {"name": "r²SCAN+rVV10", "program": "dft", "known_error": "On metals with no moment on V to Ni or in an f shell in our tests, it told rightly whether a magnet has a net moment or is an antiferromagnet in 4 of 7, gave moments to 7 of 18 that have no magnetic order, and made weak magnets' moments several times too large. Its competing phases and elements may have used any of our builds. Put on one zero, their energies agreed within 0.13 meV per atom in nine of ten, but about one magnetic run in fifty ended in another state."}, "notes": ["The moments are spins alone, and a site's is that within a sphere whose radius is about 0.4 of its atom's shortest bond.", "The values with spin–orbit coupling rest on a further run, with no atom moved and the spins started along c. All the others leave it out.", "The polarisation is averaged over about 0.1 eV.", "The magnetic orders were compared without spin–orbit coupling, which is strong on W, and can change which is lowest.", "r²SCAN+rVV10 can give a metal moments that are too large, or that the real one lacks, and can choose the wrong order."], "caution": "Some of these results are doubtful; see the notes after them.", "values": {"magnetic_order": "ferromagnetic", "kind_of_order_is_decided_in_this_method": true, "net_moment_μB_per_formula_unit": 0.91, "magnetisation_T": 0.054, "site_moments_μB": {"W": 0.53}, "spin_polarisation_at_fermi_level_percent": 67, "with_spin_orbit": {"sizes_of_spin_moments_μB": {"W": 0.43}, "net_spin_moment_μB_per_formula_unit": 0.74}, "without_it_on_the_same_k_points": {"sizes_of_spin_moments_μB": {"W": 0.54}, "net_spin_moment_μB_per_formula_unit": 0.92}, "list_of_orders": [{"order": "parallel spins", "energy_meV_per_magnetic_atom": 0}, {"order": "spins opposed in 1/6 of the W–W pairs at 5.83 Å (0.4 μB on W)", "energy_meV_per_magnetic_atom": 13.8}, {"order": "spins opposed in all of the W–W pairs at 5.83 Å (0.4 μB on W)", "energy_meV_per_magnetic_atom": 14.3}, {"order": "no moments", "energy_meV_per_magnetic_atom": 20}]}, "structure": {"cell": {"a": 5.826}, "sites": [["Cu", "3c", 0, 0.5, 0.5], ["W", "1b", 0.5, 0.5, 0.5], ["Te", "4e", 0.2391, 0.2391, 0.2391]], "relaxed_in": "r²SCAN+rVV10", "starting_structure": "a guess, made by putting other elements into another crystal's structure, and relaxing or resizing it with learned potentials"}, "ground_state": {"method": "r²SCAN+rVV10", "program": "dft", "energy_above_hull_meV_per_atom": 77}, "notes_on_the_results": {"notes": ["By their coarse meshes of k-points, the list's energies can be several meV off.", "This is the lowest state found from ten collinear starts. The list's distances and energies, per W, are from rougher runs with fewer k-points, on the structure relaxed from parallel spins. With the full k-points, and relaxed only where that promised a gain, the best other state (spins opposed in all of the pairs at 5.83 Å) lies 8.9 meV per W higher.", "It isn't a half-metal: the minority spin has a gap of 0.99 eV, but the Fermi level lies 0.08 eV above it."]}}